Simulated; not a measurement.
{"property": "binding of a point defect to a dislocation", "host": "Nb", "host_structure": "bcc", "dislocation": "1/2⟨111⟩ edge dislocation", "burgers_vector": "1/2⟨111⟩, 2.83 Å long", "line": "⟨112⟩", "glide_plane": "{110}", "defect": "Ge in place of Nb", "series": ["Substitutes for Nb, and its vacancy, at the 1/2⟨111⟩ edge dislocation in Nb, by defect", "Ge in place of Nb at the dislocations of Nb, by dislocation", "Substitutional Ge at the 1/2⟨111⟩ edge dislocation in bcc elements, by host"], "definition": "The defect's energy in the perfect crystal less that at its best place found at the core, each over the same cell without it, so that a positive value means attraction. The defect is defined by the atoms added and removed, and may take any shape.", "cell": "A periodic cell of 414 atoms, 8.0 Å long along the line, has two straight dislocations of opposite sign. Each lies 20 Å from the nearest other, and the cell was strained to cancel its mean normal stresses across the line, which leaves shear stresses of up to 0.2 GPa. One dislocation takes the defect.", "method": "Plane-wave PAW DFT in our DFT code, at 0 K, with no vibrations or spin–orbit coupling. Every run has a cutoff of 330 eV (the middle of its fade, and below the program's default for many elements) and Gaussian smearing of 0.25 eV. PBEsol relaxed the structures, at its own lattice. The values in r²SCAN and RPBE are single points on those, scaled to each one's own volume. Each supercell's energy follows our DFT code's search for lower electronic states, magnetic ones included. The reference is a perfect supercell of 216 atoms with the same length along the line. Forces are under 0.02 eV/Å, with the atoms over 11 Å across the line from the defect held, on a 1×1×2 k-mesh that is shifted by a quarter step. Half-shifted meshes of 2×2×8 and 3×3×8 in the two cells, run from the same moments with no new search, change PBEsol's binding by +0.08 eV, which is added to each method's value. They also decide between places within 0.08 eV.", "search": "At the core the learned potential PET-MAD made 47 relaxations, from unlike sites and from random leaps. DFT relaxed 6 structures: the lowest of those and some sites picked for their strain or bonding. The perfect crystal was searched likewise, with 1 in DFT.", "known_errors": "This kind of calculation narrowly missed its check against measurements. r²SCAN gave 9 of 13 bindings within a factor of 1.5 (median error 18%), while H in Al, N in Fe, O in Ta and Ag in Al were 36 to 70% too weak. Differences between like cases had 13 of 16 signs right, but a median error of 53%, where 50% was allowed. That covers only the hosts Al, Fe, Ni, Cu, Ag, Ta and W. In a test with embedded-atom potentials, this cell bound a vacancy 8% more strongly in W and 2% more strongly in Fe than a cell over twice as wide. In 5 DFT repeats, a line at least half as long again changed the binding by 0.015 eV (3%) on average. In 11 random cases, a search twice as wide and from another seed changed none by over 0.03 eV (3%). On nine bindings in Al, Cu, Mo and W, eight of them in smaller cells, r²SCAN in VASP differed by 0.012 eV (2%) on average, and by at most 0.035 eV (9%). On 27 in Al, Nb and Ta it differed by 0.029 eV (4%) on average, and most for Fe, whose moments differed too: by 0.12 eV (14%) in Ta, and by 0.23 eV in Nb, where our DFT code found no binding. In 58 tests of r²SCAN, PBEsol and RPBE on small cells, these settings gave forces within 0.5% of those at 600 eV with the default cores.", "binding_energy_eV": {"PBEsol": 0.56, "r²SCAN": 0.58, "RPBE": 0.56}, "agreement": "All find attraction. They span 0.02 eV, or 4% of their mean size.", "by_place": {"about": "PBEsol's binding at each unlike place that it relaxed, on the relaxations' mesh, plus the finer meshes' change of the best place's binding. So the other rows can be 0.1 eV off.", "columns": ["x from the core's middle (Å)", "y", "the clean site's volume (% over the crystal's)", "nearest atoms", "binding (eV)"], "rows": [[-0.1, -0.8, -3.1, "12 Nb at 2.58–3.13 Å", 0.56], [0.8, -0.8, -3.5, "12 Nb at 2.58–3.16 Å", 0.53], [-1.0, -0.8, -3.5, "12 Nb at 2.58–3.18 Å", 0.53], [-1.9, -0.7, -3.3, "11 Nb at 2.58–3.08 Å", 0.46], [13.4, 0.0, 0.1, "14 Nb at 2.83–3.27 Å", -0.03, "between the dislocations"], [0.6, 1.9, 12.2, "10 Nb at 2.68–3.29 Å", -0.17]]}, "structures_in_PBEsol": {"about": "Of the main states. Atoms are given in Å from the guest, with z along the line, and at the core y normal to {110}. The crystal's nearest neighbours are 2.83 Å apart. A Löwdin charge depends on its basis, and suits only a comparison of the two places.", "clean_core": {"atoms_unlike_the_crystal's_by_common_neighbour_analysis_in_8.02_ang_of_line": {"other": 13}}, "at_the_core": {"ang_from_the_core's_middle": 0.8, "side": "the extra half-plane's (compressed)", "clean_site's_Voronoi_volume_percent_over_the_crystal's": -3.1, "nearest_atoms": "12 Nb at 2.58–3.13 Å", "ang_off_its_site": 0.14, "host_atoms_that_moved_over_0.3_bonds": 0, "Lowdin_charge_e": -0.46, "moment_added_to_the_cell_muB": 0.0, "atoms": ["Ge 0.00 0.00 0.00", "Nb -2.56 0.31 -0.11", "Nb 2.56 0.29 0.12", "Nb 0.90 -2.24 -1.33", "Nb -0.91 -2.23 1.35", "Nb -0.85 0.11 -2.75", "Nb 0.86 0.11 2.75", "Nb 0.53 2.50 1.34", "Nb -0.56 2.51 -1.33", "Nb 1.67 0.19 -2.47", "Nb -1.67 0.21 2.49", "Nb -1.81 -2.17 -1.31", "Nb 1.80 -2.19 1.33", "Nb 2.76 2.70 -1.28", "Nb -2.78 2.72 1.29"]}, "in_the_perfect_crystal": {"nearest_atoms": "14 Nb at 2.83–3.24 Å", "ang_off_its_site": 0.0, "host_atoms_that_moved_over_0.3_bonds": 0, "Lowdin_charge_e": -0.5, "moment_added_to_the_cell_muB": 0.0, "atoms": ["Ge 0.00 0.00 0.00", "Nb -0.95 2.31 1.33", "Nb 0.95 -2.31 -1.33", "Nb 0.95 2.32 -1.33", "Nb 2.84 0.00 0.01", "Nb -2.84 0.00 -0.01", "Nb -0.95 -2.32 1.33", "Nb -0.94 0.00 -2.69", "Nb 0.94 0.00 2.69", "Nb -1.87 0.00 2.61", "Nb 1.87 0.00 -2.61", "Nb 1.87 2.28 1.33", "Nb -1.87 -2.28 -1.33", "Nb -1.87 2.29 -1.33", "Nb 1.87 -2.29 1.33"]}}, "run_times": ["PBEsol relaxation of the host alone in the dipole's cell, with a search for lower electronic states, in our DFT code (414 atoms): 116 s on one H200.", "a search of a defect's sites and shapes, with the learned potential PET-MAD, 2 runs (216 to 414 atoms): 79 to 163 s each on 16 vCPUs (AMD EPYC, Intel Xeon).", "PBEsol relaxation of the defect in the dipole's cell, with a search for lower electronic states, in our DFT code, 6 runs (414 atoms): 79 to 84 s each on one H100.", "PBEsol single point of the host alone in the dipole's cell, on a finer mesh, in our DFT code (414 atoms): 38 s on one H200.", "PBEsol single point of the defect in the dipole's cell, on a finer mesh, in our DFT code, 3 runs (414 atoms): 34 to 35 s each on one H100.", "r²SCAN single point of the defect in the dipole's cell, with a search for lower electronic states, in our DFT code (414 atoms): 127 s on one H100.", "r²SCAN single point of the host alone in the dipole's cell, with a search for lower electronic states, in our DFT code (414 atoms): 129 s on one H200.", "RPBE single point of the defect in the dipole's cell, with a search for lower electronic states, in our DFT code (414 atoms): 71 s on one H100.", "RPBE single point of the host alone in the dipole's cell, with a search for lower electronic states, in our DFT code (414 atoms): 71 s on one H200.", "PBEsol relaxation of the host alone in the perfect supercell, with a search for lower electronic states, in our DFT code (216 atoms): 700 s on 16 vCPUs (AMD EPYC).", "PBEsol relaxation of the defect in the perfect supercell, with a search for lower electronic states, in our DFT code (216 atoms): 28 s on one H100.", "PBEsol single point of the host alone in the perfect supercell, on a finer mesh, in our DFT code (216 atoms): 21 s on one H100.", "PBEsol single point of the defect in the perfect supercell, on a finer mesh, in our DFT code (216 atoms): 22 s on one H100.", "r²SCAN single point of the defect in the perfect supercell, with a search for lower electronic states, in our DFT code (216 atoms): 41 s on one H100.", "r²SCAN single point of the host alone in the perfect supercell, with a search for lower electronic states, in our DFT code (216 atoms): 1,502 s on 16 vCPUs (AMD EPYC).", "RPBE single point of the defect in the perfect supercell, with a search for lower electronic states, in our DFT code (216 atoms): 25 s on one H100.", "RPBE single point of the host alone in the perfect supercell, with a search for lower electronic states, in our DFT code (216 atoms): 779 s on 16 vCPUs (AMD EPYC)."]}